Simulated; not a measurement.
{"property": "ideal shear strength", "host": "Be", "host_structure": "hcp", "load": "shear on (0 0 0 1) along [2 -1 -1 0]", "series": ["Ideal strengths of hcp Be", "The ideal strength of hcp crystals in shear on (0 0 0 1) along [2 -1 -1 0]"], "definition": "The crystal's (0 0 0 1) planes, whose normal is z, are sheared evenly towards [2 -1 -1 0], which is x, with its atoms and the other five stresses relaxed. The ideal strength is the first peak of the true stress against the engineering strain, along a path that keeps the cell's periodicity and the symmetry that the load leaves. It is an upper bound for a crystal with no defects, and real ones usually fail far below it.", "method": "r²SCAN, PBEsol and RPBE each relaxed the crystal and followed its own path, in VASP 6.6.1 (a patched build), in a cell of 2 atoms with 59,049 k-points and Methfessel–Paxton smearing of 0.4 eV. All values are from plane waves to 600 eV and the PAW dataset Be. Stresses were corrected for the basis's Pulay stress. An optimiser of ours relaxed whatever the load's symmetry leaves free, until what was left should change the stress by about 1% or 0.02 GPa, though a point, even the peak, can be some 6% high where the crystal is about to give way. The highest point was then nudged, within that symmetry, and relaxed again more tightly. A fall of under 2% or 0.12 GPa isn't counted as a peak. The peak is the highest calculated point, so its strain can be off by half a step, and its stress can be about 2% low. The runs had no spin. r²SCAN's path was tested near its highest stress, and further back if it was unstable there. The test took the phonons by finite displacements (Phonopy), at the 16 wavevectors of a supercell of 32 atoms with 729 k-points, and long waves in every direction from the elastic constants under that stress. It misses instabilities at other wavevectors, and any that has healed by that strain. Wavevectors are in the conventional cell's reciprocal vectors. There is no spin–orbit coupling, zero-point motion or temperature.", "known_errors": "On the cases calculated so far, the main method missed its check against published measurements, most of them taken from abstracts or at second hand: a crystal's lowest limit in shear differed from the stress at an indenter's first pop-in by 38% (1.9 GPa) at the median of 22 crystals, and was the higher in 12, and the order was right in 83% of the pairs whose measurements differ by over 30%. In a sample of cases, a finer k-mesh with less smearing moved most peaks by under 1%, but several metals' by up to 7%. Where a curve pauses, the mesh can also decide whether that pause counts as the first peak, and so change the value severalfold. Single points in a second code, our DFT code, on the same structures gave most peak stresses within 2%, and all over 1 GPa within 6%. A metal's first slope is less certain than its peak. ", "peak_stress_GPa": {"r2SCAN": 20.1, "PBEsol": 19.6, "RPBE": 18.7}, "agreement": "The methods span 1.4 GPa, or 7% of their mean size.", "strain_at_the_peak_percent": {"r2SCAN": 17.5, "PBEsol": 17.5, "RPBE": 17.5}, "how_the_path_ends": {"r2SCAN, PBEsol and RPBE": "The stress passes through a smooth peak."}, "earlier_instability": "In r²SCAN no tested phonon or long wave is clearly unstable at a strain of 15.8%, where the stress is 99% of its highest.", "peak_stress_over_modulus_under_this_load_r2SCAN": 0.114, "unstrained_crystal": {"space_group": "P6_3/mmc (194)", "conventional_cell_to_which_the_indices_refer": {"r2SCAN": {"a_ang": 2.263, "c_ang": 3.57, "gamma": 120.0}, "PBEsol": {"a_ang": 2.258, "c_ang": 3.56, "gamma": 120.0}, "RPBE": {"a_ang": 2.283, "c_ang": 3.594, "gamma": 120.0}}, "modulus_under_this_load_from_the_elastic_constants_r2SCAN_GPa": 175, "the_same_from_a_parabola_through_the_path's_first_three_points_r2SCAN_GPa": 176, "structure_r2SCAN": {"cell_ang": [[2.263, 0.0, 0.0], [-1.132, 1.96, 0.0], [0.0, 0.0, 3.57]], "atoms_ang": ["Be 0.000 1.307 0.892", "Be 1.132 0.653 2.677"]}}, "path_r2SCAN": {"columns": ["strain_percent", "stress_GPa", "energy_meV_per_atom", "volume_change_percent", "strain_along_z_percent", "the_Be–Be_bond_that_stretches_most_ang"], "rows": ["0.0 | 0.0 | 0.0 | 0.0 | 0.0 | 2.212", "1.4 | 2.45 | 0.8 | 0.0 | 0.0 | 2.225", "3.5 | 6.03 | 5.3 | 0.1 | 0.1 | 2.247", "7.0 | 11.5 | 20.6 | 0.2 | 0.4 | 2.288", "10.5 | 16.1 | 44.9 | 0.3 | 0.9 | 2.333", "14.0 | 19.2 | 76.0 | 0.5 | 1.5 | 2.381", "15.8 | 19.9 | 93.2 | 0.6 | 1.8 | 2.408", "17.5 | 20.1 | 110.8 | 0.7 | 2.1 | 2.435", "19.2 | 19.4 | 128.1 | 0.9 | 2.4 | 2.463", "21.0 | 18.0 | 144.5 | 1.1 | 2.8 | 2.493"]}, "tests_of_stability_r2SCAN": {"columns": ["strain_percent", "lowest_phonon", "stiffness_of_the_softest_long_wave_GPa"], "rows": ["15.8 | 8.92 THz at Γ | 23.4"]}, "path_PBEsol_strain_percent_and_stress_GPa": "0.0 0.0; 1.4 2.34; 3.5 5.78; 7.0 11.1; 10.5 15.4; 14.0 18.5; 15.8 19.3; 17.5 19.6; 19.2 19.1; 21.0 17.9", "path_RPBE_strain_percent_and_stress_GPa": "0.0 0.0; 1.4 2.25; 3.5 5.56; 7.0 10.7; 10.5 14.9; 14.0 17.9; 15.8 18.6; 17.5 18.7; 19.2 18.2; 21.0 17.0", "at_the_highest_stress_r2SCAN": {"space_group": "C2/c (15)", "stresses_xx_yy_zz_yz_xz_xy_GPa_tension_positive": [-0.01, 0.0, 0.01, 0.0, 20.1, 0.0], "bonds_in_the_cell_with_their_lengths_unstrained_and_here_ang": ["2 Be–Be: 2.21 to 2.43", "2 Be–Be: 2.21 to 2.21", "4 Be–Be: 2.26 to 2.26", "2 Be–Be: 2.26 to 2.22", "2 Be–Be: 2.21 to 2.13"], "structure": {"cell_ang": [[2.219, 0.0, 0.0], [-1.109, 1.971, 0.0], [0.625, 0.0, 3.645]], "atoms_ang": ["Be 0.156 1.368 0.911", "Be 1.578 0.604 2.734"]}}, "run_times": ["r²SCAN relaxation of the crystal, in VASP (2 atoms): 192 s on 16 vCPUs (AMD EPYC).", "r²SCAN relaxations along the path, in VASP, 3 runs (2 atoms): 961 to 1,612 s each on 16 vCPUs (AMD EPYC, Intel Xeon).", "r²SCAN phonons and stiffness of the unstrained crystal, in VASP (36 atoms): 1,827 s on 32 vCPUs (AMD EPYC).", "r²SCAN phonons and stiffness of the strained crystal, in VASP (32 atoms): 3,307 s on 32 vCPUs (AMD EPYC).", "PBEsol relaxation of the crystal, in VASP (2 atoms): 51 s on 16 vCPUs (Intel Xeon).", "PBEsol relaxations along the path, in VASP, 2 runs (2 atoms): 452 to 1,252 s each on 16 vCPUs (AMD EPYC).", "RPBE relaxation of the crystal, in VASP (2 atoms): 50 s on 16 vCPUs (AMD EPYC).", "RPBE relaxations along the path, in VASP, 2 runs (2 atoms): 501 to 1,266 s each on 16 vCPUs (Intel Xeon)."]}